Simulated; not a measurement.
{"formula": "Ti5Si2Te", "space_group": "I4/mcm", "property": "orbital make-up of the electronic states", "method": {"name": "r²SCAN, with Löwdin's projections of the states", "program": "our DFT code", "known_error": "In our tests on 61 crystals, our DFT code and VASP agreed within 0.05 eV on a centre and 1 point on a share nine times in ten, but another choice of orbitals often changes a share by 10 to 60% of itself, and typically moves a centre by 0.1 eV, or by 0.3 for an early metal's d and 0.7 for a metal's p."}, "notes": ["Our DFT code projects the states on free atoms' orbitals, made orthogonal by Löwdin's method, and our own script averages over energy, so counts and shares are approximate.", "A shell's centre is the mean energy of the middle 80% of its filled states, over all its element's atoms, and its marks are the means around their 10% and 90% points. Its count includes its share of the bonds, so a formally empty shell has one too.", "Energies are from the Fermi level, and states are counted down to −17 eV. A shell may have gaps between its marks, so its centre is a mean and needn't be a level. Weight in a distant band can pull a mark far out, and the centre too.", "Densities of states are of both spins, and are converged to about 5%, except beside narrow peaks and in dips. Those at the Fermi level are averaged over about 0.1 eV, so beside a steep edge they take in its tail.", "The rest of the states lies in shells that aren't named, such as most elements' outer s, or in no orbital, as between the atoms. Most metals' empty p shells aren't projected on, so their neighbours' counts and shares take in part of that weight.", "These states are calculated without spin–orbit coupling, which would split Te 5p."], "structure": {"cell": {"a": 6.574, "c": 12.066}, "sites": [["Ti", "4c", 0, 0, 0], ["Ti", "16l", 0.163, 0.663, 0.1426], ["Si", "8h", 0.368, 0.868, 0], ["Te", "4a", 0, 0, 0.25]], "relaxed_in": "r²SCAN", "starting_structure": "a guess, made by putting other elements into another crystal's structure, and relaxing or resizing it with learned potentials"}, "values": {"filled_shells": {"Ti 3d": {"electrons_per_atom": 3.1, "centre_eV": -1.42, "lower_mark_eV": -4.9, "upper_mark_eV": -0.3}, "Si 3p": {"electrons_per_atom": 3.1, "centre_eV": -3.18, "lower_mark_eV": -6.3, "upper_mark_eV": -1.6}, "Te 5s": {"electrons_per_atom": 1.6, "centre_eV": -13.14, "lower_mark_eV": -13.3, "upper_mark_eV": -11.3}, "Te 5p": {"electrons_per_atom": 4.3, "centre_eV": -5.05, "lower_mark_eV": -6.0, "upper_mark_eV": -3.2}}, "states_at_the_fermi_level_per_eV_per_atom": 0.68, "mean_states_per_eV_per_atom_in_ranges_from_the_fermi_level": {"−1.5 to 0 eV": 0.97, "−0.3 to 0 eV": 0.83, "0 to 0.3 eV": 0.53, "0 to 1.5 eV": 0.58}, "shares_at_the_fermi_level_percent": {"Ti 3d": 88, "Si 3p": 3, "Te 5p": 1, "the rest": 8}, "states_at_the_fermi_level_per_eV_per_atom_of_its_element": {"Ti 3d": 0.95, "Si 3p": 0.086, "Te 5s": 0.007, "Te 5p": 0.039}}, "ground_state": {"method": "r²SCAN", "program": "our DFT code", "energy_above_hull_meV_per_atom": 0, "magnetic_order": "none"}, "notes_on_the_results": {"notes": ["Within 1.5 eV of the Fermi level the density of states, per eV and atom and averaged over about 0.1 eV, is highest (1.88) at −0.65 eV. It stays above half of that from −0.88 to −0.23 eV. Within 1.5 eV of the Fermi level it is lowest (0.25) at +0.50 eV."]}, "run_times": {"this_property": ["Our DFT code, r²SCAN single point with density of states (16 atoms, 6×6×6 k-mesh, 12×12×12 k-mesh for the density of states): 32 s on 16 vCPUs (AMD EPYC)."]}}